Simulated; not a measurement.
{"material": "Pnma SnS(100) on C2/m As₂Te₃(001)", "family": "junctions of semiconductors and insulators", "design": {"substrate": "As2Te3", "film": "SnS", "fit": 1}, "method": "One abrupt interface between two stoichiometric slabs in vacuum, at 0 K, with the film strained to the substrate. Indices are on the axes of each space group's standard setting. Each crystal was relaxed beforehand in r²SCAN+rVV10 in VASP. The learned potential PET-MAD ranked its faces and endings, and with D3 chose the arrangement, and but for magnetic metals and some other magnets set the film's thinning and inner displacements and each slab's far face, which DFT holds as they are. r²SCAN+rVV10 in our DFT code (PAW, 480 eV, dipole correction) relaxed up to 6 Å on each side of the interface, and the same atoms of each slab alone, for up to three pairs of endings. The values are those of the pair with the highest work of separation less the cost of its two cuts, which is the potential's less what the bare slabs gain in DFT. Band edges are those of the unstrained bulk crystals in HSE06, plus any spin–orbit shift, lined up by the atoms' potentials in each slab's middle, and followed to the interface along any field there. The spin–orbit shifts of As₂Te₃ are HSE06's own, on that build. They're how far the whole zone's edges move, against the mean potential, when the coupling is turned on. The spin–orbit shifts of SnS are from r²SCAN in VASP.", "check_against_measurements": {"summary": "The valence offsets were compared with published measurements on 103 pairs, whatever face was measured, and the conduction offsets on 40, many of them derived from measured gaps. They were 0.91 and 0.93 eV off (root mean square). Half of the valence offsets were within 0.38 eV, but 19 missed by over 1 eV, and the worst by 3.9 eV. Sorted afterwards, those with a face that is said to be made neutral by a partly filled plane, or with a warning of a field, did no better than predicting no change, and those with a gap of over 6 eV were about 1.2 eV off. The work and the dipole are unchecked. About a fifth of the library was added after this comparison: most of its magnets, ordered alloys and semimetals, every crystal of over 24 atoms, and those with Pr, Nd or a noble gas.", "properties": {"valence offset": {"bar": "missed, with a mean error in a change of 0.92 eV, against a bar of 0.35 and 1.76 for predicting no change", "least_change_taken_as_resolved": "0.95 eV"}, "conduction offset": {"bar": "missed, with a mean error in a change of 0.70 eV, against a bar of 0.35 and 1.42 for predicting no change", "least_change_taken_as_resolved": "0.95 eV"}}}, "known_limit": "Our DFT code often warns that a k-mesh, which is shifted off Γ, lacks the crystal's symmetry. For 107 bulk crystals with that warning, the HSE06 gaps were within 0.1 eV of VASP's. Its effect on the slabs is untested.", "warnings": ["Nothing tests how far the two crystals would react in time, or whether this interface could be grown. Other faces, endings or oxygen contents can give very different values."], "caution": "Some of these results are doubtful; see the notes after them.", "substrate": {"formula": "As2Te3", "space_group": "C2/m", "lattice_lengths_A": [14.653, 4.022, 10.022], "face": "(001)", "cells_in_the_ending": 1, "outer_planes_before_relaxing": "As, Te at 1.0 Å, Te at 1.5 Å, As at 3.0 Å", "on_the_relaxed_bare_face": "each element's outermost atom lies at a depth of 0.0 Å for As and 0.8 Å for Te", "hse06_gap_eV": 0.58, "r2scan_rvv10_gap_without_spin_orbit_coupling_eV": 0.57, "spin_orbit_coupling_included": true, "bare_ionisation_energy_eV": 4.83, "bare_electron_affinity_eV": 4.25}, "film": {"formula": "SnS", "space_group": "Pnma", "lattice_lengths_A": [11.164, 3.962, 4.426], "face": "(100)", "cells_in_the_ending": 1, "outer_planes_before_relaxing": "Sn, S at 0.3 Å, S at 2.6 Å, Sn at 2.9 Å", "on_the_relaxed_bare_face": "each element's outermost atom lies at a depth of 0.0 Å for Sn and 0.4 Å for S", "note": "The lattice lengths are the unstrained crystal's, and the bare levels the strained film's.", "hse06_gap_eV": 1.13, "r2scan_rvv10_gap_without_spin_orbit_coupling_eV": 1.05, "spin_orbit_coupling_included": true, "bare_ionisation_energy_eV": 4.64, "bare_electron_affinity_eV": 3.51}, "fit": "7 cells of SnS(100) on 4 of As₂Te₃(001), with [012] along [130], in 117.9 Å² and 232 atoms; the film is strained by −1.7% and −2.3% in the plane and +1.6% along its normal", "values": {"valence_offset_eV": -0.03, "conduction_offset_eV": 0.52, "work_of_separation_J_per_m2": 0.36, "shortest_distance_across_A": 3.3, "interface_dipole_eV": -0.21, "alignment": "between types I and II, as the two valence edges are nearly level"}, "standard_errors": {}, "definitions": {"valence_offset_eV": "The film's valence edge less the substrate's.", "conduction_offset_eV": "The film's conduction edge less the substrate's.", "work_of_separation_J_per_m2": "The energy to part the interface into two relaxed slabs, with the film still strained.", "shortest_distance_across_A": "The shortest distance between an atom of the substrate and one of the film.", "interface_dipole_eV": "How far joining raises the film's levels against the substrate's, from where a common vacuum level puts them."}, "search": ["the learned potential PET-MAD, with D3's dispersion, relaxed 32 placings, and has a work of separation of 0.35 J/m² for this one", "As₂Te₃ ends, before relaxing and in one cell of its face, in As, Te at 1.0 Å, Te at 1.5 Å, As at 3.0 Å", "SnS ends, before relaxing and in one cell of its face, in Sn, S at 0.3 Å, S at 2.6 Å, Sn at 2.9 Å"], "other_endings": [], "bonding": "shortest distance across 3.30 Å (S–As, the film's atom first); contacts within 1.17 times their covalent radii and 0.7 Å of both atoms' shortest: none", "structure": {"cell_A": [[-6.032, 7.327, 0.0], [-10.054, -7.327, 0.0], [0.0, 0.0, 64.8]], "symbols": "As Te Te As Te Te As Te Te As As Te Te As Te Te As Te Te As As Te Te As Te Te As Te Te As As Te Te As Te Te As Te Te As As Te Te As Te Te As Te Te As As Te Te As Te Te As Te Te As As Te Te As Te Te As Te Te As As Te Te As Te Te As Te Te As As Te Te As Te Te As Te Te As As Te Te As Te Te As Te Te As As Te Te As Te Te As Te Te As As Te Te As Te Te As Te Te As Sn S S Sn Sn S S Sn Sn S S Sn Sn S S Sn Sn S S Sn Sn S S Sn Sn S S Sn Sn S S Sn Sn S S Sn Sn S S Sn Sn S S Sn Sn S S Sn Sn S S Sn Sn S S Sn Sn S S Sn Sn S S Sn Sn S S Sn Sn S S Sn Sn S S Sn Sn S S Sn Sn S S Sn Sn S S Sn Sn S S Sn Sn S S Sn Sn S S Sn Sn S S Sn Sn S S Sn Sn S S Sn", "substrate_atoms": 120, "positions_from_the_learned_potential_A": [[-4.01, -0.35, 6.79], [-12.06, 2.1, 7.64], [-6.02, -1.42, 8.23], [-10.06, 1.3, 9.61], [-10.05, 3.81, 10.7], [-12.07, 0.3, 11.36], [-12.06, 2.82, 12.45], [-6.03, -1.88, 13.91], [-10.05, 1.92, 14.39], [-10.05, 4.35, 15.41], [-12.06, 0.54, 16.67], [-6.03, -4.35, 17.69], [-6.03, -0.54, 18.16], [-10.05, 2.07, 19.62], [-4.02, -2.72, 20.71], [-12.06, 1.1, 21.36], [-6.03, -3.69, 22.44], [-6.03, -1.07, 23.9], [-10.05, 2.73, 24.38], [-4.02, -2.16, 25.4], [-12.06, 1.35, 26.66], [-6.03, -3.54, 27.68], [-10.05, 0.26, 28.15], [-10.05, 2.88, 29.61], [-4.02, -1.92, 30.73], [-12.05, 1.9, 31.37], [-6.04, -2.93, 32.48], [-6.07, -0.16, 33.8], [-10.04, 3.66, 34.49], [-4.01, -1.17, 35.21], [-6.02, 6.98, 6.79], [-8.04, 2.1, 7.64], [-2.0, -1.42, 8.23], [-6.04, 1.3, 9.61], [-6.03, 3.81, 10.7], [-8.04, 0.3, 11.36], [-8.04, 2.82, 12.45], [-8.04, 5.44, 13.91], [-6.03, 1.92, 14.39], [-6.03, 4.35, 15.41], [-8.04, 0.54, 16.67], [-8.04, 2.98, 17.69], [-2.01, -0.54, 18.16], [-6.03, 2.07, 19.62], [-6.03, 4.61, 20.71], [-8.04, 1.1, 21.36], [-8.04, 3.63, 22.44], [-2.01, -1.07, 23.9], [-6.03, 2.73, 24.38], [-6.03, 5.16, 25.4], [-8.04, 1.35, 26.66], [-8.04, 3.79, 27.68], [-6.03, 0.26, 28.15], [-6.03, 2.88, 29.61], [-6.03, 5.41, 30.72], [-8.05, 1.9, 31.36], [-8.06, 4.42, 32.46], [-2.04, -0.15, 33.66], [-6.02, 3.68, 34.51], [-6.07, 6.19, 35.18], [-12.05, -0.35, 6.79], [-4.02, 2.1, 7.64], [-14.06, -1.42, 8.23], [-2.01, 1.3, 9.61], [-12.06, -3.52, 10.7], [-4.02, 0.3, 11.36], [-4.02, 2.82, 12.45], [-14.08, -1.88, 13.91], [-2.01, 1.92, 14.39], [-12.06, -2.97, 15.41], [-4.02, 0.54, 16.67], [-4.02, 2.98, 17.69], [-14.08, -0.54, 18.16], [-2.01, 2.07, 19.62], [-12.06, -2.72, 20.71], [-4.02, 1.1, 21.36], [-4.02, 3.63, 22.44], [-14.08, -1.07, 23.9], [-12.06, -4.6, 24.38], [-12.06, -2.16, 25.4], [-4.02, 1.35, 26.66], [-4.02, 3.79, 27.68], [-2.01, 0.26, 28.15], [-12.06, -4.44, 29.61], [-12.06, -1.93, 30.73], [-4.04, 1.9, 31.35], [-4.01, 4.41, 32.47], [-14.02, -0.19, 33.78], [-12.06, -3.79, 34.44], [-12.07, -1.33, 35.29], [-8.03, -0.35, 6.79], [-10.05, -5.22, 7.64], [-10.04, -1.42, 8.23], [-14.08, 1.3, 9.61], [-8.04, -3.52, 10.7], [-10.06, -7.03, 11.36], [-10.05, -4.5, 12.45], [-10.05, -1.88, 13.91], [-8.04, -5.41, 14.39], [-8.04, -2.97, 15.41], [-10.05, -6.78, 16.67], [-10.05, -4.35, 17.69], [-10.05, -0.54, 18.16], [-8.04, -5.25, 19.62], [-8.04, -2.72, 20.71], [-10.05, -6.23, 21.36], [-10.05, -3.69, 22.44], [-10.05, -1.07, 23.9], [-8.04, -4.6, 24.38], [-8.04, -2.16, 25.4], [-10.05, -5.97, 26.66], [-10.05, -3.54, 27.68], [-14.08, 0.26, 28.15], [-8.04, -4.44, 29.61], [-8.04, -1.93, 30.73], [-10.04, -5.43, 31.36], [-10.04, -2.95, 32.49], [-10.06, -0.2, 33.9], [-8.04, -3.75, 34.47], [-8.02, -1.28, 35.31], [-4.41, 0.16, 58.01], [-6.75, 1.34, 57.63], [-4.31, -0.22, 55.43], [-6.85, 1.75, 55.07], [-4.75, 1.39, 52.32], [-7.3, 3.37, 51.96], [-4.86, 1.8, 49.72], [-7.19, 2.96, 49.36], [-4.44, 0.28, 46.65], [-6.78, 1.45, 46.29], [-4.34, -0.12, 44.04], [-6.89, 1.85, 43.69], [-4.78, 1.5, 40.91], [-7.31, 3.43, 40.61], [-4.87, 1.87, 38.32], [-7.22, 3.09, 37.97], [-10.73, -6.12, 58.01], [-3.02, 2.38, 57.63], [-10.63, -6.5, 55.43], [-3.12, 2.8, 55.07], [-11.07, -4.89, 52.32], [-13.62, -2.91, 51.96], [-11.18, -4.48, 49.72], [-3.46, 4.01, 49.36], [-10.76, -6.0, 46.65], [-3.04, 2.5, 46.29], [-10.66, -6.4, 44.04], [-3.15, 2.9, 43.69], [-11.1, -4.78, 40.92], [-13.63, -2.83, 40.59], [-11.21, -4.4, 38.35], [-3.5, 4.11, 37.97], [-5.56, 4.35, 58.01], [-7.9, 5.52, 57.63], [-5.46, 3.96, 55.43], [-1.97, -1.39, 55.07], [-5.9, 5.58, 52.32], [-2.41, 0.23, 51.96], [-6.01, 5.99, 49.72], [-2.31, -0.18, 49.36], [-5.59, 4.47, 46.65], [-7.93, 5.64, 46.29], [-5.49, 4.06, 44.04], [-2.0, -1.29, 43.69], [-5.92, 5.64, 41.01], [-2.43, 0.33, 40.61], [-6.01, 6.04, 38.47], [-2.31, -0.08, 38.02], [-6.99, -5.07, 58.01], [-9.34, -3.9, 57.63], [-12.93, 1.87, 55.43], [-9.44, -3.48, 55.07], [-7.33, -3.84, 52.32], [-9.88, -1.86, 51.96], [-7.44, -3.43, 49.72], [-9.78, -2.27, 49.36], [-7.03, -4.95, 46.65], [-9.36, -3.78, 46.29], [-12.96, 1.97, 44.04], [-9.47, -3.38, 43.69], [-7.37, -3.74, 40.93], [-9.92, -1.76, 40.56], [-7.48, -3.33, 38.36], [-9.83, -2.19, 37.98], [-11.88, -1.93, 58.01], [-14.22, -0.76, 57.63], [-11.78, -2.32, 55.43], [-14.32, -0.34, 55.07], [-12.22, -0.7, 52.32], [-8.73, -6.05, 51.96], [-12.33, -0.29, 49.72], [-14.66, 0.87, 49.36], [-11.91, -1.81, 46.65], [-14.25, -0.64, 46.29], [-11.81, -2.22, 44.04], [-14.35, -0.24, 43.69], [-12.26, -0.61, 40.97], [-8.76, -5.95, 40.58], [-12.35, -0.18, 38.43], [-14.69, 0.95, 37.99], [-9.29, 3.3, 58.01], [-5.6, -2.85, 57.63], [-9.2, 2.92, 55.43], [-5.71, -2.44, 55.07], [-9.63, 4.53, 52.32], [-6.15, -0.82, 51.96], [-3.71, -2.39, 49.72], [-6.04, -1.22, 49.36], [-9.33, 3.42, 46.65], [-5.63, -2.74, 46.29], [-9.22, 3.02, 44.04], [-5.74, -2.33, 43.69], [-9.65, 4.61, 40.98], [-6.17, -0.72, 40.61], [-3.71, -2.31, 38.42], [-6.05, -1.11, 38.03], [-8.14, -0.88, 58.01], [-10.48, 0.29, 57.63], [-8.05, -1.27, 55.43], [-10.59, 0.7, 55.07], [-8.48, 0.35, 52.32], [-11.03, 2.32, 51.96], [-8.59, 0.75, 49.72], [-10.93, 1.92, 49.36], [-8.18, -0.76, 46.65], [-10.51, 0.4, 46.29], [-8.07, -1.17, 44.04], [-10.62, 0.81, 43.69], [-8.52, 0.46, 40.9], [-11.05, 2.42, 40.58], [-8.61, 0.83, 38.33], [-10.95, 2.04, 37.98]], "relaxed_positions_A": [[-4.01, -0.35, 6.79], [-12.06, 2.1, 7.64], [-6.02, -1.42, 8.23], [-10.06, 1.3, 9.61], [-10.05, 3.81, 10.7], [-12.07, 0.3, 11.36], [-12.06, 2.82, 12.45], [-6.03, -1.88, 13.91], [-10.05, 1.92, 14.39], [-10.05, 4.35, 15.41], [-12.06, 0.54, 16.67], [-6.03, -4.35, 17.69], [-6.03, -0.54, 18.16], [-10.05, 2.07, 19.62], [-4.02, -2.72, 20.71], [-12.06, 1.1, 21.36], [-6.03, -3.69, 22.44], [-6.03, -1.07, 23.9], [-10.05, 2.73, 24.38], [-4.02, -2.16, 25.4], [-12.06, 1.35, 26.66], [-6.03, -3.54, 27.68], [-10.05, 0.26, 28.15], [-10.05, 2.88, 29.61], [-4.01, -1.94, 30.74], [-12.06, 1.9, 31.35], [-6.05, -2.94, 32.48], [-6.08, -0.19, 33.7], [-10.04, 3.66, 34.49], [-4.02, -1.15, 35.16], [-6.02, 6.98, 6.79], [-8.04, 2.1, 7.64], [-2.0, -1.42, 8.23], [-6.04, 1.3, 9.61], [-6.03, 3.81, 10.7], [-8.04, 0.3, 11.36], [-8.04, 2.82, 12.45], [-8.04, 5.44, 13.91], [-6.03, 1.92, 14.39], [-6.03, 4.35, 15.41], [-8.04, 0.54, 16.67], [-8.04, 2.98, 17.69], [-2.01, -0.54, 18.16], [-6.03, 2.07, 19.62], [-6.03, 4.61, 20.71], [-8.04, 1.1, 21.36], [-8.04, 3.63, 22.44], [-2.01, -1.07, 23.9], [-6.03, 2.73, 24.38], [-6.03, 5.16, 25.4], [-8.04, 1.35, 26.66], [-8.04, 3.79, 27.68], [-6.03, 0.26, 28.15], [-6.03, 2.88, 29.61], [-6.03, 5.39, 30.74], [-8.06, 1.89, 31.34], [-8.06, 4.38, 32.46], [-1.99, -0.2, 33.59], [-6.02, 3.63, 34.48], [-6.05, 6.15, 35.15], [-12.05, -0.35, 6.79], [-4.02, 2.1, 7.64], [-14.06, -1.42, 8.23], [-2.01, 1.3, 9.61], [-12.06, -3.52, 10.7], [-4.02, 0.3, 11.36], [-4.02, 2.82, 12.45], [-14.08, -1.88, 13.91], [-2.01, 1.92, 14.39], [-12.06, -2.97, 15.41], [-4.02, 0.54, 16.67], [-4.02, 2.98, 17.69], [-14.08, -0.54, 18.16], [-2.01, 2.07, 19.62], [-12.06, -2.72, 20.71], [-4.02, 1.1, 21.36], [-4.02, 3.63, 22.44], [-14.08, -1.07, 23.9], [-12.06, -4.6, 24.38], [-12.06, -2.16, 25.4], [-4.02, 1.35, 26.66], [-4.02, 3.79, 27.68], [-2.01, 0.26, 28.15], [-12.06, -4.44, 29.61], [-12.06, -1.94, 30.74], [-4.03, 1.88, 31.33], [-4.02, 4.35, 32.47], [-14.02, -0.25, 33.71], [-12.05, -3.83, 34.4], [-12.07, -1.36, 35.26], [-8.03, -0.35, 6.79], [-10.05, -5.22, 7.64], [-10.04, -1.42, 8.23], [-14.08, 1.3, 9.61], [-8.04, -3.52, 10.7], [-10.06, -7.03, 11.36], [-10.05, -4.5, 12.45], [-10.05, -1.88, 13.91], [-8.04, -5.41, 14.39], [-8.04, -2.97, 15.41], [-10.05, -6.78, 16.67], [-10.05, -4.35, 17.69], [-10.05, -0.54, 18.16], [-8.04, -5.25, 19.62], [-8.04, -2.72, 20.71], [-10.05, -6.23, 21.36], [-10.05, -3.69, 22.44], [-10.05, -1.07, 23.9], [-8.04, -4.6, 24.38], [-8.04, -2.16, 25.4], [-10.05, -5.97, 26.66], [-10.05, -3.54, 27.68], [-14.08, 0.26, 28.15], [-8.04, -4.44, 29.61], [-8.03, -1.94, 30.74], [-10.03, -5.43, 31.34], [-10.05, -2.97, 32.49], [-10.1, -0.24, 33.82], [-8.03, -3.74, 34.47], [-8.04, -1.25, 35.26], [-4.43, 0.22, 57.97], [-6.77, 1.4, 57.59], [-4.34, -0.16, 55.4], [-6.88, 1.81, 55.03], [-4.77, 1.45, 52.28], [-7.32, 3.43, 51.92], [-4.88, 1.86, 49.68], [-7.21, 3.02, 49.32], [-4.46, 0.34, 46.61], [-6.8, 1.51, 46.25], [-4.36, -0.06, 44.0], [-6.91, 1.91, 43.65], [-4.78, 1.5, 40.89], [-7.32, 3.43, 40.58], [-4.88, 1.88, 38.29], [-7.24, 3.08, 37.95], [-10.75, -6.06, 57.97], [-3.04, 2.44, 57.59], [-10.66, -6.44, 55.4], [-3.14, 2.85, 55.03], [-11.09, -4.83, 52.28], [-13.64, -2.85, 51.92], [-11.2, -4.42, 49.68], [-3.48, 4.07, 49.32], [-10.78, -5.94, 46.61], [-3.07, 2.55, 46.25], [-10.68, -6.34, 44.0], [-3.17, 2.96, 43.65], [-11.1, -4.78, 40.92], [-13.64, -2.84, 40.56], [-11.22, -4.39, 38.33], [-3.51, 4.11, 37.95], [-5.58, 4.41, 57.97], [-7.92, 5.58, 57.59], [-5.49, 4.02, 55.4], [-1.99, -1.33, 55.03], [-5.92, 5.64, 52.28], [-2.44, 0.29, 51.92], [-6.03, 6.04, 49.68], [-2.33, -0.12, 49.32], [-5.61, 4.53, 46.61], [-7.95, 5.69, 46.25], [-5.51, 4.12, 44.0], [-2.02, -1.23, 43.65], [-5.92, 5.62, 41.01], [-2.44, 0.33, 40.57], [-6.02, 6.04, 38.45], [-2.32, -0.09, 38.0], [-7.01, -5.01, 57.97], [-9.36, -3.84, 57.59], [-12.95, 1.93, 55.4], [-9.46, -3.43, 55.03], [-7.36, -3.78, 52.28], [-9.9, -1.81, 51.92], [-7.47, -3.38, 49.68], [-9.8, -2.21, 49.32], [-7.05, -4.89, 46.61], [-9.39, -3.73, 46.25], [-12.98, 2.03, 44.0], [-9.49, -3.32, 43.65], [-7.37, -3.75, 40.93], [-9.92, -1.77, 40.52], [-7.48, -3.34, 38.35], [-9.82, -2.19, 37.95], [-11.9, -1.87, 57.97], [-14.24, -0.7, 57.59], [-11.8, -2.26, 55.4], [-14.34, -0.29, 55.03], [-12.24, -0.64, 52.28], [-8.76, -5.99, 51.92], [-12.35, -0.24, 49.68], [-14.68, 0.93, 49.32], [-11.93, -1.75, 46.61], [-14.27, -0.59, 46.25], [-11.83, -2.16, 44.0], [-14.38, -0.18, 43.65], [-12.25, -0.62, 40.97], [-8.77, -5.95, 40.54], [-12.36, -0.19, 38.42], [-14.7, 0.95, 37.96], [-9.31, 3.36, 57.97], [-5.62, -2.79, 57.59], [-9.22, 2.98, 55.4], [-5.73, -2.38, 55.03], [-9.65, 4.59, 52.28], [-6.17, -0.76, 51.92], [-3.73, -2.33, 49.68], [-6.06, -1.17, 49.32], [-9.35, 3.48, 46.61], [-5.65, -2.68, 46.25], [-9.24, 3.08, 44.0], [-5.76, -2.27, 43.65], [-9.65, 4.6, 40.97], [-6.18, -0.72, 40.55], [-3.72, -2.32, 38.4], [-6.05, -1.15, 37.99], [-8.16, -0.83, 57.97], [-10.51, 0.35, 57.59], [-8.07, -1.21, 55.4], [-10.61, 0.76, 55.03], [-8.51, 0.4, 52.28], [-11.05, 2.38, 51.92], [-8.61, 0.81, 49.68], [-10.95, 1.97, 49.32], [-8.2, -0.7, 46.61], [-10.53, 0.46, 46.25], [-8.1, -1.11, 44.0], [-10.64, 0.87, 43.65], [-8.52, 0.45, 40.89], [-11.06, 2.41, 40.54], [-8.62, 0.82, 38.3], [-10.96, 2.02, 37.95]], "largest_force_eV_per_A": 0.018}, "notes_on_the_results": {"warnings": ["The comparison with measurements had no search of the whole zone, and took every spin–orbit shift from r²SCAN, so it doesn't test how the edges of As₂Te₃ and SnS are found here."]}, "run_times": ["structure search with the learned potential PET-MAD and D3 (232 atoms): 409 s on 16 vCPUs (AMD EPYC).", "r²SCAN+rVV10 potentials and edges of a bulk crystal in our DFT code, 2 runs (8 to 10 atoms): 6 to 8 s each on 16 vCPUs (AMD EPYC, Intel Xeon).", "HSE06 band edges of a bulk crystal in our DFT code, 2 runs (8 to 10 atoms): 19 to 20 s each on 16 vCPUs (AMD EPYC, Intel Xeon).", "r²SCAN+rVV10 relaxation of a slab in our DFT code, 3 runs (112 to 232 atoms): 130 to 1,095 s each on 16 vCPUs (AMD EPYC, Intel Xeon).", "r²SCAN+rVV10 single point of a slab in our DFT code, 3 runs (112 to 232 atoms): 80 to 425 s each on 16 vCPUs (AMD EPYC, Intel Xeon).", "HSE06 band edges of As₂Te₃, at listed points and over the zone, in our DFT code (10 atoms): 22 s on 16 vCPUs (AMD EPYC).", "HSE06 band edges of As₂Te₃ over the zone, without and with spin–orbit coupling, each started from r²SCAN, in our DFT code (10 atoms): 510 s on 16 vCPUs (Intel Xeon).", "HSE06 band edges of SnS, at listed points and over the zone, in our DFT code (8 atoms): 13 s on 16 vCPUs (AMD EPYC)."]}